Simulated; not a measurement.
{"formula": "Rb3GdP2S8", "space_group": "P2_1", "property": "magnetic ground state among collinear orders", "method": {"name": "r²SCAN+rVV10", "program": "dft", "known_error": "On compounds whose moments are Gd's in our tests, it told rightly whether a magnet has a net moment or is an antiferromagnet in 74 of 88, and gave a net moment to 14 of the 68 antiferromagnets. Its competing phases and elements may have used any of our builds. Put on one zero, their energies agreed within 0.13 meV per atom in nine of ten, but about one magnetic run in fifty ended in another state."}, "notes": ["The moments are spins alone, and a site's is that within a sphere whose radius is about 0.4 of its atom's shortest bond.", "The gap in r²SCAN+rVV10 is typically 20 to 30% too narrow, by our tests."], "caution": "Some of these results are doubtful; see the notes after them.", "values": {"magnetic_order": "ferromagnetic", "kind_of_order_is_decided_in_this_method": false, "net_moment_μB_per_formula_unit": 7.0, "magnetisation_T": 0.22, "site_moments_μB": {"Gd": 6.98}, "list_of_orders": [{"order": "spins opposed in half of the Gd–Gd pairs at 5.26 Å, half at 8.82 Å and half at 8.90 Å", "energy_meV_per_magnetic_atom": -0.1}, {"order": "spins opposed in all of the Gd–Gd pairs at 5.26 Å, all at 8.82 Å and all at 8.90 Å", "energy_meV_per_magnetic_atom": 0.0}, {"order": "spins opposed in all of the Gd–Gd pairs at 5.26 Å, all at 8.82 Å and none at 8.90 Å", "energy_meV_per_magnetic_atom": 0.0}, {"order": "spins opposed in all of the Gd–Gd pairs at 5.26 Å, none at 8.82 Å and all at 8.90 Å", "energy_meV_per_magnetic_atom": 0.0}, {"order": "parallel spins", "energy_meV_per_magnetic_atom": 0}]}, "structure": {"cell": {"a": 9.548, "b": 6.747, "c": 11.397, "beta": 89.33}, "sites": [["Rb", "2a", 0.0985, -0.0019, 0.3459], ["Rb", "2a", 0.1323, 0.4952, 0.0888], ["Rb", "2a", 0.3453, 0.5, 0.5639], ["Gd", "2a", 0.3897, 0.979, 0.8503], ["P", "2a", 0.1337, 1.0014, 0.6836], ["P", "2a", 0.4069, 0.0185, 0.1589], ["S", "2a", 0.0556, 0.5062, 0.3915], ["S", "2a", 0.155, 0.7517, 0.7869], ["S", "2a", 0.1626, 0.2408, 0.7924], ["S", "2a", 0.2292, 0.9985, 0.0612], ["S", "2a", 0.3067, 0.9982, 0.5769], ["S", "2a", 0.3988, 0.259, 0.2674], ["S", "2a", 0.4323, 0.575, 0.9577], ["S", "2a", 0.4299, 0.7686, 0.2569]], "relaxed_in": "r²SCAN+rVV10", "starting_structure": "a guess, made by putting other elements into another crystal's structure, and relaxing or resizing it with learned potentials"}, "ground_state": {"method": "r²SCAN+rVV10", "program": "dft", "energy_above_hull_meV_per_atom": 0}, "notes_on_the_results": {"notes": ["By their coarse meshes of k-points, the list's energies can be several meV off.", "The lowest orders that were compared lie within 1 meV per magnetic atom of each other, so in this method the crystal would order only below about 10 K, if at all, unless other pairs of spins couple more strongly.", "The magnetic order is undecided, since the lowest states are too close to rank with confidence. One of them has opposed spins and no net moment, and the values are for another.", "This is the lowest state found from nine collinear starts. The list's distances and energies, per Gd, are from rougher runs with fewer k-points, on the structure relaxed from parallel spins. The differences below zero are too small for those runs to tell, and the lowest had no final run. The gap depends on the order: in r²SCAN+rVV10 and on the same k-points, another state, with opposed spins and no net moment, has a gap that is 0.08 eV wider. The list leaves out further states, from 0.0 up."]}}